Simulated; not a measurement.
{"material": "P6₃mc CdS(10-10) on I4/m Ga₂Te₅(100)", "family": "junctions of semiconductors and insulators", "design": {"substrate": "Ga2Te5", "film": "CdS", "fit": 1}, "method": "One abrupt interface between two stoichiometric slabs in vacuum, at 0 K, with the film strained to the substrate. Indices are on the axes of each space group's standard setting. Each crystal was relaxed beforehand in r²SCAN+rVV10 in VASP. The learned potential PET-MAD ranked its faces and endings, and with D3 chose the arrangement, and but for magnetic metals and some other magnets set the film's thinning and inner displacements and each slab's far face, which DFT holds as they are. r²SCAN+rVV10 in our DFT code (PAW, 480 eV, dipole correction) relaxed up to 6 Å on each side of the interface, and the same atoms of each slab alone, for up to three pairs of endings. The values are those of the pair with the highest work of separation less the cost of its two cuts, which is the potential's less what the bare slabs gain in DFT. Band edges are those of the unstrained bulk crystals in HSE06, plus any spin–orbit shift from r²SCAN in VASP, lined up by the atoms' potentials in each slab's middle, and followed to the interface along any field there.", "check_against_measurements": {"summary": "The valence offsets were compared with published measurements on 103 pairs, whatever face was measured, and the conduction offsets on 40, many of them derived from measured gaps. They were 0.91 and 0.93 eV off (root mean square). Half of the valence offsets were within 0.38 eV, but 19 missed by over 1 eV, and the worst by 3.9 eV. Sorted afterwards, those with a face that is said to be made neutral by a partly filled plane, or with a warning of a field, did no better than predicting no change, and those with a gap of over 6 eV were about 1.2 eV off. The work and the dipole are unchecked. About a fifth of the library was added after this comparison: most of its magnets, ordered alloys and semimetals, every crystal of over 24 atoms, and those with Pr, Nd or a noble gas.", "properties": {"valence offset": {"bar": "missed, with a mean error in a change of 0.92 eV, against a bar of 0.35 and 1.76 for predicting no change", "least_change_taken_as_resolved": "0.95 eV"}, "conduction offset": {"bar": "missed, with a mean error in a change of 0.70 eV, against a bar of 0.35 and 1.42 for predicting no change", "least_change_taken_as_resolved": "0.95 eV"}}}, "warnings": ["Nothing tests how far the two crystals would react in time, or whether this interface could be grown. Other faces, endings or oxygen contents can give very different values."], "substrate": {"formula": "Ga2Te5", "space_group": "I4/m", "lattice_lengths_A": [8.016, 8.016, 6.861], "face": "(100)", "cells_in_the_ending": 1, "outer_planes_before_relaxing": "Te₂, Ga₂Te at 1.5 Å, Te₂ at 2.9 Å", "on_the_relaxed_bare_face": "each element's outermost atom lies at a depth of 0.0 Å for Te and 1.4 Å for Ga", "hse06_gap_eV": 1.5, "r2scan_rvv10_gap_without_spin_orbit_coupling_eV": 1.18, "spin_orbit_coupling_included": true, "bare_ionisation_energy_eV": 5.89, "bare_electron_affinity_eV": 4.39}, "film": {"formula": "CdS", "space_group": "P6_3mc", "lattice_lengths_A": [4.149, 4.149, 6.761], "face": "(10-10)", "cells_in_the_ending": 1, "outer_planes_before_relaxing": "CdS, CdS at 1.2 Å", "on_the_relaxed_bare_face": "each element's outermost atom lies at a depth of 0.0 Å for S and 0.8 Å for Cd", "note": "The lattice lengths are the unstrained crystal's, and the bare levels the strained film's.", "hse06_gap_eV": 2.19, "r2scan_rvv10_gap_without_spin_orbit_coupling_eV": 1.59, "spin_orbit_coupling_included": true, "bare_ionisation_energy_eV": 6.76, "bare_electron_affinity_eV": 4.57}, "fit": "2 cells of CdS(10-10) on 1 of Ga₂Te₅(100), with [0001] along [001], in 55.0 Å² and 90 atoms; the film is strained by +1.5% and −3.4% in the plane and +1.3% along its normal", "values": {"valence_offset_eV": -0.41, "conduction_offset_eV": 0.28, "work_of_separation_J_per_m2": 0.34, "shortest_distance_across_A": 2.92, "interface_dipole_eV": 0.46, "alignment": "straddling (type I), with the lower conduction edge in Ga₂Te₅ and the higher valence edge in Ga₂Te₅"}, "standard_errors": {}, "definitions": {"valence_offset_eV": "The film's valence edge less the substrate's.", "conduction_offset_eV": "The film's conduction edge less the substrate's.", "work_of_separation_J_per_m2": "The energy to part the interface into two relaxed slabs, with the film still strained.", "shortest_distance_across_A": "The shortest distance between an atom of the substrate and one of the film.", "interface_dipole_eV": "How far joining raises the film's levels against the substrate's, from where a common vacuum level puts them."}, "search": ["the learned potential PET-MAD, with D3's dispersion, relaxed 32 placings, and has a work of separation of 0.36 J/m² for this one", "Ga₂Te₅ ends, before relaxing and in one cell of its face, in Te₂, Ga₂Te at 1.5 Å, Te₂ at 2.9 Å", "CdS ends, before relaxing and in one cell of its face, in CdS, CdS at 1.2 Å"], "other_endings": [], "bonding": "shortest distance across 2.92 Å (Cd–Te, the film's atom first); contacts within 1.17 times their covalent radii and 0.7 Å of both atoms' shortest: Cd–Te 1.8 per nm² at 2.92 Å", "structure": {"cell_A": [[6.861, 0.0, 0.0], [0.0, 8.016, 0.0], [0.0, 0.0, 60.48]], "symbols": "Te Te Ga Ga Te Te Te Te Te Ga Ga Te Te Te Te Te Ga Ga Te Te Te Te Te Ga Ga Te Te Te Te Te Ga Ga Te Te Te Te Te Ga Ga Te Te Te Cd S Cd S Cd S Cd S Cd S Cd S Cd S Cd S Cd S Cd S Cd S Cd S Cd S Cd S Cd S Cd S Cd S Cd S Cd S Cd S Cd S Cd S Cd S Cd S", "substrate_atoms": 42, "positions_from_the_learned_potential_A": [[3.43, 1.29, 7.82], [6.86, 6.47, 7.74], [1.67, 7.83, 9.14], [5.19, 7.83, 9.14], [3.43, 3.82, 9.42], [6.86, 1.38, 10.53], [3.43, 6.61, 10.74], [6.86, 5.33, 11.69], [3.43, 2.45, 11.83], [5.15, 4.01, 13.18], [1.72, 4.01, 13.18], [0.0, 0.0, 13.18], [3.43, 5.49, 14.54], [0.0, 2.64, 14.66], [3.43, 1.36, 15.7], [0.0, 6.53, 15.82], [1.72, 0.0, 17.19], [5.15, 0.0, 17.19], [3.43, 4.01, 17.19], [0.0, 1.48, 18.55], [3.43, 6.65, 18.67], [0.0, 5.37, 19.71], [3.43, 2.52, 19.83], [5.15, 4.01, 21.2], [1.72, 4.01, 21.2], [0.0, 0.0, 21.2], [3.43, 5.49, 22.56], [0.0, 2.64, 22.68], [3.43, 1.36, 23.72], [0.0, 6.53, 23.84], [1.72, 0.0, 25.2], [5.15, 0.0, 25.2], [3.43, 4.01, 25.2], [6.86, 1.57, 26.53], [3.43, 6.7, 26.7], [0.0, 5.43, 27.57], [3.43, 2.62, 27.89], [5.14, 4.22, 29.14], [1.73, 4.23, 29.15], [0.0, 0.37, 29.04], [3.44, 5.66, 30.55], [6.86, 2.8, 30.55], [6.03, 4.49, 51.95], [3.77, 4.49, 52.74], [3.06, 2.49, 51.43], [0.48, 2.49, 51.26], [6.48, 6.5, 48.86], [3.95, 6.5, 48.99], [3.11, 4.49, 47.69], [0.57, 4.49, 47.67], [6.54, 4.49, 45.29], [4.0, 4.5, 45.31], [3.11, 2.49, 44.05], [0.57, 2.49, 44.02], [6.54, 6.49, 41.65], [4.0, 6.5, 41.67], [3.11, 4.49, 40.41], [0.57, 4.49, 40.38], [6.54, 4.49, 38.01], [4.0, 4.5, 38.03], [3.11, 2.51, 36.75], [0.56, 2.48, 36.74], [6.54, 6.52, 34.37], [3.97, 6.48, 34.47], [2.91, 4.54, 33.17], [0.42, 4.52, 33.1], [6.03, 0.49, 51.95], [3.77, 0.48, 52.74], [3.06, 6.5, 51.43], [0.48, 6.5, 51.26], [6.48, 2.49, 48.86], [3.95, 2.49, 48.99], [3.11, 0.48, 47.69], [0.57, 0.49, 47.67], [6.54, 0.48, 45.29], [4.0, 0.49, 45.31], [3.11, 6.49, 44.05], [0.57, 6.5, 44.02], [6.54, 2.48, 41.65], [4.0, 2.49, 41.67], [3.11, 0.48, 40.41], [0.57, 0.49, 40.38], [6.54, 0.48, 38.01], [4.0, 0.49, 38.03], [3.08, 6.49, 36.83], [0.55, 6.49, 36.76], [6.57, 2.45, 34.32], [3.97, 2.55, 34.34], [2.76, 0.48, 33.7], [0.45, 0.44, 32.99]], "relaxed_positions_A": [[3.43, 1.29, 7.82], [6.86, 6.47, 7.74], [1.67, 7.83, 9.14], [5.19, 7.83, 9.14], [3.43, 3.82, 9.42], [6.86, 1.38, 10.53], [3.43, 6.61, 10.74], [6.86, 5.33, 11.69], [3.43, 2.45, 11.83], [5.15, 4.01, 13.18], [1.72, 4.01, 13.18], [0.0, 0.0, 13.18], [3.43, 5.49, 14.54], [0.0, 2.64, 14.66], [3.43, 1.36, 15.7], [0.0, 6.53, 15.82], [1.72, 0.0, 17.19], [5.15, 0.0, 17.19], [3.43, 4.01, 17.19], [0.0, 1.48, 18.55], [3.43, 6.65, 18.67], [0.0, 5.37, 19.71], [3.43, 2.52, 19.83], [5.15, 4.01, 21.2], [1.72, 4.01, 21.2], [0.0, 0.0, 21.2], [3.43, 5.49, 22.56], [0.0, 2.64, 22.68], [3.43, 1.36, 23.72], [0.0, 6.53, 23.84], [1.72, 0.0, 25.2], [5.15, 0.0, 25.2], [3.43, 4.01, 25.2], [6.86, 1.58, 26.51], [3.43, 6.69, 26.7], [-0.0, 5.39, 27.54], [3.42, 2.63, 27.87], [5.14, 4.23, 29.14], [1.72, 4.24, 29.15], [0.01, 0.39, 29.01], [3.44, 5.65, 30.56], [6.85, 2.78, 30.57], [6.04, 4.5, 51.96], [3.78, 4.49, 52.75], [3.07, 2.49, 51.44], [0.49, 2.49, 51.27], [6.49, 6.5, 48.87], [3.96, 6.5, 49.0], [3.12, 4.49, 47.7], [0.58, 4.5, 47.68], [6.55, 4.49, 45.3], [4.01, 4.5, 45.32], [3.12, 2.49, 44.06], [0.58, 2.49, 44.04], [6.55, 6.49, 41.66], [4.01, 6.5, 41.68], [3.12, 4.49, 40.42], [0.58, 4.5, 40.4], [6.55, 4.49, 38.02], [4.01, 4.5, 38.04], [3.12, 2.51, 36.78], [0.57, 2.48, 36.74], [6.53, 6.52, 34.39], [3.98, 6.48, 34.48], [2.91, 4.54, 33.21], [0.42, 4.52, 33.09], [6.04, 0.49, 51.96], [3.78, 0.49, 52.75], [3.07, 6.5, 51.44], [0.49, 6.5, 51.27], [6.49, 2.49, 48.87], [3.96, 2.49, 49.0], [3.12, 0.48, 47.7], [0.58, 0.49, 47.68], [6.55, 0.48, 45.3], [4.01, 0.49, 45.32], [3.12, 6.5, 44.06], [0.58, 6.5, 44.04], [6.55, 2.48, 41.66], [4.01, 2.5, 41.68], [3.12, 0.48, 40.42], [0.58, 0.49, 40.4], [6.55, 0.48, 38.02], [4.01, 0.49, 38.04], [3.08, 6.49, 36.85], [0.56, 6.49, 36.77], [6.57, 2.45, 34.33], [3.98, 2.54, 34.35], [2.77, 0.47, 33.72], [0.45, 0.43, 33.01]], "largest_force_eV_per_A": 0.024}, "run_times": ["structure search with the learned potential PET-MAD and D3 (90 atoms): 137 s on 16 vCPUs (AMD EPYC).", "r²SCAN+rVV10 potentials and edges of a bulk crystal in our DFT code, 2 runs (4 to 7 atoms): 5 to 7 s each on 16 vCPUs (Intel Xeon).", "HSE06 band edges of a bulk crystal in our DFT code, 2 runs (4 to 7 atoms): 8 to 23 s each on 16 vCPUs (AMD EPYC, Intel Xeon).", "r²SCAN+rVV10 relaxation of a slab in our DFT code, 3 runs (42 to 90 atoms): 29 to 130 s each on 16 vCPUs (AMD EPYC).", "r²SCAN+rVV10 single point of a slab in our DFT code, 3 runs (42 to 90 atoms): 50 to 188 s each on 16 vCPUs (AMD EPYC)."]}